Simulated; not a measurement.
{"title": "Ordered monolayers of R–SH (R = phenyl) on bare Ta(110)", "method": "Plane-wave PAW DFT in VASP 6.6.1, at 0 K with no vibrations. rev-vdW-DF2 relaxed the structures, and r²SCAN+rVV10, optB88-vdW and BEEF-vdW are single points on those. The three vdW-DFs use VASP's recommended PAW datasets at 500 eV, and r²SCAN+rVV10 harder ones at 600 eV. The single points have real-space projectors, a dipole correction and on a metal a finer mesh of k-points than the relaxations. Smearing is Gaussian, of 0.15 eV on a metal and otherwise 0.03, and energies are extrapolated to none. At each density, rigid molecules with extended chains were packed from random starts, the learned potential PET-MAD-S with D3 relaxed and varied the best of those, and DFT relaxed the lowest few. The free molecule is the lowest of up to four conformers, with its chain extended. A further search started with a ring lying flat on the face, and kept only layers whose every molecule is bound to it.", "known_errors": "This kind of calculation missed our marks against measured monolayers, each of which was compared at its measured density, or else at the one with the lowest energy per molecule. For 33 layers the change of work function was off by 0.5 to 0.6 eV (69 to 87%, by the functional), mostly too negative, which is about as poor as guessing one value. Only 8 of those were measured from a clean face, and there rev-vdW-DF2 was off by 0.4 eV (56%). The tilts of 22 were off by 23° (109%), mostly too large. The thicknesses of 13 were off by 18%, and the densities of 18 by 19%, both mostly too small. The energies are unchecked. A second, harder search of 55 random layers found a packing over 0.1 eV lower for 3 of them, by up to 0.3 eV (16%). It moved their changes of work function, which depend strongly on the packing, by about 0.14 eV (12%) on average, and by up to 1.6 eV. Finer k-points moved 16 layers' energies by at most 0.02 eV (0.3% on average). The layer is a perfect crystal with at most three molecules in its cell, on a flat face. So small a cell can space the heads unevenly, which overstates a layer's crowding. A real layer has disordered chains, domains and pinholes, and may rebuild the face, as thiolates do on Cu, Ag and Au by binding adatoms. The search started from the stated form of the head, with acidic protons free to move, so another form may be lower. No barrier to forming the layer, or to its falling apart, was calculated. The energies leave out the entropy that a gas loses on binding, and any solvent, so they don't by themselves say which density forms. ", "face": {"name": "bare Ta(110)", "made": "The slab was cut from the bulk crystal, with 4 atomic layers. The lowest 2 are held at the bulk's places. It keeps the lattice constants of r²SCAN+rVV10, and was relaxed again in each layer's own cell."}, "molecule": {"formula": "C₆H₆S", "smiles": "Sc1ccccc1", "R": "phenyl"}, "equation": "R–SH → RS* + ½ H₂", "notation": "* marks what is on the face, and a negative energy is downhill from the clean face and the gas. A tilt is from the face's normal, and the thickness runs from the clean face's highest atom to each molecule's highest, both other than H, and is averaged over the cell's molecules. The change of work function is that of the vacuum level over the face, against that under the slab.", "layers": [{"molecules_per_nm²": 5.21, "area_per_molecule_Å²": 19.2, "molecules_in_the_cell": 2, "k_points": "6×8", "energy_of_the_equation_per_molecule_eV": {"rev-vdW-DF2": -2.9, "r²SCAN+rVV10": -3.21, "optB88-vdW": -2.95, "BEEF-vdW": -2.38}, "energy_per_area_in_rev-vdW-DF2_eV_per_nm²": -15.1, "change_of_work_function_eV": {"rev-vdW-DF2": -2.19, "r²SCAN+rVV10": -2.38, "optB88-vdW": -2.14, "BEEF-vdW": -2.12}, "work_function_of_the_clean_slab_eV": {"rev-vdW-DF2": 5.01, "r²SCAN+rVV10": 5.02, "optB88-vdW": 4.99, "BEEF-vdW": 5.01}, "tilt_of_each_tail_degrees": [14, 11], "thickness_Å": 6.2, "each_molecule's_bonds_to_the_face_Å": ["S–Ta 2.43, S–Ta 2.45, S–Ta 2.67, S–Ta 2.76", "S–Ta 2.46, S–Ta 2.48, S–Ta 2.49"], "packings_relaxed_with_the_potential": 80, "DFT's_other_packings_above_it_eV_per_molecule": [0.12, 0.12]}, {"molecules_per_nm²": 4.35, "area_per_molecule_Å²": 23.0, "molecules_in_the_cell": 2, "k_points": "6×7", "energy_of_the_equation_per_molecule_eV": {"rev-vdW-DF2": -3.07, "r²SCAN+rVV10": -3.39, "optB88-vdW": -3.11, "BEEF-vdW": -2.71}, "energy_per_area_in_rev-vdW-DF2_eV_per_nm²": -13.4, "change_of_work_function_eV": {"rev-vdW-DF2": -2.09, "r²SCAN+rVV10": -2.29, "optB88-vdW": -2.05, "BEEF-vdW": -2.01}, "work_function_of_the_clean_slab_eV": {"rev-vdW-DF2": 5.02, "r²SCAN+rVV10": 5.01, "optB88-vdW": 5.0, "BEEF-vdW": 5.01}, "tilt_of_each_tail_degrees": [3, 12], "thickness_Å": 6.2, "each_molecule's_bonds_to_the_face_Å": ["S–Ta 2.42, S–Ta 2.46, S–Ta 2.63, S–Ta 2.90", "S–Ta 2.43, S–Ta 2.50, S–Ta 2.55, S–Ta 3.15"], "packings_relaxed_with_the_potential": 73, "DFT's_other_packings_above_it_eV_per_molecule": [0.01, 0.05, 0.11]}, {"molecules_per_nm²": 3.72, "area_per_molecule_Å²": 26.8, "molecules_in_the_cell": 2, "k_points": "4×8", "energy_of_the_equation_per_molecule_eV": {"rev-vdW-DF2": -3.45, "r²SCAN+rVV10": -3.86, "optB88-vdW": -3.29, "BEEF-vdW": -2.69}, "energy_per_area_in_rev-vdW-DF2_eV_per_nm²": -12.8, "change_of_work_function_eV": {"rev-vdW-DF2": -1.9, "r²SCAN+rVV10": -2.08, "optB88-vdW": -1.85, "BEEF-vdW": -1.79}, "work_function_of_the_clean_slab_eV": {"rev-vdW-DF2": 5.0, "r²SCAN+rVV10": 5.01, "optB88-vdW": 4.99, "BEEF-vdW": 5.01}, "tilt_of_each_tail_degrees": [93, 10], "thickness_Å": 4.4, "each_molecule's_bonds_to_the_face_Å": ["C–Ta 2.16, C–Ta 2.19, C–Ta 2.32, C–Ta 2.41, C–Ta 2.42, C–Ta 2.43, S–Ta 2.54, S–Ta 2.55, S–Ta 2.56, C–Ta 2.58, C–Ta 2.65, C–Ta 2.67, C–Ta 2.67, C–Ta 2.79", "S–Ta 2.42, S–Ta 2.44, S–Ta 2.72, S–Ta 2.82"], "packings_relaxed_with_the_potential": 72, "DFT's_other_packings_above_it_eV_per_molecule": [0.25], "doubts": ["Some of these results are doubtful; see the notes after them."], "notes_on_the_results": {"doubts": ["A ring has leant over, and binds the metal through its own carbons, so its values are unlike an upright layer's, which in BEEF-vdW is often the lower.", "Another packing fell 0.41 eV a molecule lower in rev-vdW-DF2, as its S–C bond parted, so this layer may not last."]}}], "between_the_densities": {"molecules_per_nm²_with_the_lowest_energy_per_molecule": {"rev-vdW-DF2": 3.72, "r²SCAN+rVV10": 3.72, "optB88-vdW": 3.72, "BEEF-vdW": 4.35}, "one_density_is_within_0.05_eV_of_the_lowest_in_every_method": true, "energy_of_each_added_molecule_eV": {"from 3.72 to 4.35 per nm²": {"rev-vdW-DF2": -0.8, "r²SCAN+rVV10": -0.6, "optB88-vdW": -2.1, "BEEF-vdW": -2.8}, "from 4.35 to 5.21 per nm²": {"rev-vdW-DF2": -2.0, "r²SCAN+rVV10": -2.3, "optB88-vdW": -2.1, "BEEF-vdW": -0.7}}, "note": "An added molecule's energy is a small difference between two layers, which magnifies their errors several times."}, "structure_of_one_layer": {"molecules_per_nm²": 4.35, "cell_Å": [[-4.754, 5.379, 0.0], [-3.803, -5.379, 0.0], [0.0, 0.0, 30.0]], "atoms_Å": ["Ta -3.80 -1.34 1.00 held", "Ta -2.85 0.00 3.33 held", "Ta -1.90 1.36 5.58", "Ta -4.88 -2.82 7.99", "Ta -4.75 1.34 1.00 held", "Ta -3.80 2.69 3.33 held", "Ta -6.65 -1.34 5.69", "Ta -5.58 0.10 8.05", "Ta -0.95 -1.34 1.00 held", "Ta 0.00 0.00 3.33 held", "Ta -2.84 -4.03 5.63", "Ta -1.99 -2.75 7.95", "Ta -1.90 1.34 1.00 held", "Ta -4.75 -2.69 3.33 held", "Ta -3.81 -1.35 5.67", "Ta -2.70 0.13 7.91", "Ta -6.66 -1.34 1.00 held", "Ta -5.70 0.00 3.33 held", "Ta -4.75 1.32 5.60", "Ta -3.95 2.57 7.94", "Ta -2.85 -4.03 1.00 held", "Ta -1.90 -2.69 3.33 held", "Ta -0.95 -1.35 5.69", "Ta 0.09 0.07 7.93", "S -3.60 -1.41 9.55", "C -3.55 -1.33 11.34", "C -3.15 -0.15 11.96", "C -3.17 -0.07 13.35", "C -3.59 -1.17 14.11", "C -3.97 -2.35 13.48", "C -3.96 -2.44 12.08", "H -2.83 0.71 11.35", "H -2.87 0.86 13.85", "H -3.61 -1.10 15.20", "H -4.29 -3.22 14.07", "H -4.26 -3.36 11.57", "S -7.03 -1.20 9.62", "C -7.41 -1.15 11.36", "C -6.77 -0.22 12.19", "C -7.06 -0.21 13.55", "C -7.99 -1.11 14.08", "C -8.63 -2.03 13.24", "C -8.34 -2.06 11.88", "H -6.05 0.48 11.76", "H -6.56 0.50 14.21", "H -8.22 -1.09 15.15", "H -9.38 -2.72 13.65", "H -8.83 -2.76 11.20"]}, "run_times": ["rev-vdW-DF2 relaxation of a molecule in VASP, with the learned potential PET-MAD-S choosing the steps (13 atoms): 258 s on 32 vCPUs (AMD EPYC).", "single points of a molecule in VASP, in rev-vdW-DF2, optB88-vdW, BEEF-vdW (13 atoms): 193 s on 32 vCPUs (AMD EPYC).", "single points of a molecule in VASP, in r²SCAN+rVV10 (13 atoms): 223 s on 32 vCPUs (AMD EPYC).", "rev-vdW-DF2 relaxation of a molecule in VASP, with the learned potential PET-MAD-S choosing the steps (2 atoms): 160 s on 8 vCPUs (AMD EPYC).", "single points of a molecule in VASP, in rev-vdW-DF2, optB88-vdW, BEEF-vdW (2 atoms): 206 s on 8 vCPUs (AMD EPYC).", "single points of a molecule in VASP, in r²SCAN+rVV10 (2 atoms): 183 s on 8 vCPUs (AMD EPYC).", "search over packings with the learned potential PET-MAD-S and D3, 6 runs (44 to 52 atoms): 141 to 335 s each on 32 vCPUs (AMD EPYC, Intel Xeon).", "rev-vdW-DF2 relaxation in VASP, with the learned potential PET-MAD-S choosing the steps, 15 runs (20 to 48 atoms): 506 to 2,764 s each on 16 vCPUs (AMD EPYC, Intel Xeon).", "single points in VASP, in rev-vdW-DF2, optB88-vdW, BEEF-vdW, 7 runs (20 to 48 atoms): 1,692 to 3,048 s each on 16 vCPUs (AMD EPYC).", "single points in VASP, in r²SCAN+rVV10, 6 runs (20 to 52 atoms): 2,710 to 3,603 s each on 32 vCPUs (AMD EPYC, Intel Xeon).", "single points in VASP, in rev-vdW-DF2, with spin, 2 runs (44 to 48 atoms): 645 to 1,479 s each on 16 vCPUs (AMD EPYC).", "rev-vdW-DF2 relaxation in VASP, with the learned potential PET-MAD-S choosing the steps, 4 runs (52 atoms): 1,130 to 3,012 s each on 32 vCPUs (AMD EPYC, Intel Xeon).", "single points in VASP, in rev-vdW-DF2, optB88-vdW, BEEF-vdW (52 atoms): 2,515 s on 32 vCPUs (AMD EPYC).", "single points in VASP, in rev-vdW-DF2, with spin (52 atoms): 725 s on 32 vCPUs (AMD EPYC)."]}